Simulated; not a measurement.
{"material": "Pm-3n V₃Sn(111) on P-3m1 Pd₃P₂S₈(0001)", "family": "metals on semiconductors and insulators", "design": {"substrate": "Pd3P2S8", "film": "V3Sn", "fit": 1}, "method": "One abrupt interface between two stoichiometric slabs in vacuum, at 0 K, with the film strained to the substrate. Indices are on the axes of each space group's standard setting. Each crystal was relaxed beforehand in r²SCAN+rVV10 in VASP. The learned potential PET-MAD ranked its faces and endings, and with D3 chose the arrangement, and but for magnetic metals and some other magnets set the film's thinning and inner displacements and each slab's far face, which DFT holds as they are. r²SCAN+rVV10 in our DFT code (PAW, 480 eV, dipole correction) relaxed up to 6 Å on each side of the interface, and the same atoms of each slab alone, for up to three pairs of endings. The values are those of the pair with the highest work of separation less the cost of its two cuts, which is the potential's less what the bare slabs gain in DFT. Band edges are those of the unstrained bulk crystals in HSE06, plus any spin–orbit shift from r²SCAN in VASP, lined up by the atoms' potentials in each slab's middle, and followed to the interface along any field there.", "check_against_measurements": {"summary": "The barriers were compared with published measurements on 249 pairs, whatever face was measured and with a pair's two barriers related by its measured gap, and were 0.45 eV off for electrons and 0.53 for holes (root mean square), with the largest misses on wide gaps. Their differences between two substrates under one metal beat predicting none, though for electrons only narrowly without the gaps of over 5 eV, but those between two metals on one substrate didn't: they were 0.44 eV off against 0.38, though 70% of those measured at 0.2 eV or more had the right sign. The works were compared with those of 62 pairs, mostly from liquid drops on ceramics or glass and then raised by 28% (the median by which the solid metals' calculated surface energies exceed their liquids' measured surface tensions), and were 0.76 J/m² too high on average, most of all on nitrides, SiC and diamond, and their differences were worse than predicting none (1.04 against 0.54 J/m²). The dipole is unchecked. Where two metals' barriers were calculated to differ by 0.65 eV or more, the measured difference was typically a third of that, so a ranking of metals is the calculation's, and may not hold in real contacts. The 25 electron barriers that were calculated at 0.6 eV or less, with 1.5 eV or more for holes, were 0.5 eV too low on average. About a fifth of the library was added after this comparison: most of its magnets, ordered alloys and semimetals, every crystal of over 24 atoms, and those with Pr, Nd or a noble gas. Eleven electron barriers with those metals, seven of them Cr's, were then 0.77 eV off, or 0.43 without Cr on BN, which was 2.2 eV too low. Three more were stopped unfinished.", "properties": {"electron barrier": {"bar": "missed, with an error in a change of substrate of 0.63 eV, against a bar of 0.40 and 1.31 for predicting no change", "least_change_taken_as_resolved": "0.65 eV"}, "hole barrier": {"bar": "missed, with an error in a change of substrate of 0.80 eV, against a bar of 0.40 and 1.71 for predicting no change", "least_change_taken_as_resolved": "0.8 eV"}}, "failed": {"a barrier's change between two metals on one substrate": "an error of 0.44 eV, against a bar of 0.40 and 0.38 for predicting no change", "work of separation": "an error in a change of 1.04 J/m², against a bar of 0.45 and 0.54 for predicting no change"}}, "known_limit": "Against measurements of liquid metals on crystals with a gap, this method's works of separation did worse than predicting no change. They are those of ideal, clean faces, and can be many times the measured ones, above all on diamond, SiC and nitrides.", "warnings": ["Nothing tests how far the two crystals would react in time, or whether this interface could be grown. Other faces, endings or oxygen contents can give very different values."], "caution": "Some of these results are doubtful; see the notes after them.", "substrate": {"formula": "Pd3P2S8", "space_group": "P-3m1", "lattice_lengths_A": [6.863, 6.863, 7.261], "face": "(0001)", "cells_in_the_ending": 1, "outer_planes_before_relaxing": "S, P at 1.9 Å, S₃ at 3.0 Å", "on_the_relaxed_bare_face": "each element's outermost atom lies at a depth of 0.0 Å for S, 1.9 Å for P and 4.3 Å for Pd", "hse06_gap_eV": 2.52, "r2scan_rvv10_gap_without_spin_orbit_coupling_eV": 1.69, "spin_orbit_coupling_included": true, "bare_ionisation_energy_eV": 7.01, "bare_electron_affinity_eV": 4.49}, "film": {"formula": "V3Sn", "space_group": "Pm-3n", "lattice_lengths_A": [4.928, 4.928, 4.928], "face": "(111)", "cells_in_the_ending": 1, "outer_planes_before_relaxing": "V₃, Sn at 0.7 Å, V₃ at 1.4 Å, Sn at 2.1 Å", "on_the_relaxed_bare_face": "each element's outermost atom lies at a depth of 0.0 Å for V and 0.3 Å for Sn", "note": "The lattice lengths are the unstrained crystal's, and the bare levels the strained film's.", "bare_work_function_eV": 4.02}, "fit": "1 cell of V₃Sn(111) on 1 of Pd₃P₂S₈(0001), with [1-10] along [11-20], in 40.8 Å² and 75 atoms; the film is strained by −1.5% and −1.5% in the plane and +2.2% along its normal", "values": {"electron_barrier_eV": 0.93, "hole_barrier_eV": 1.59, "work_of_separation_J_per_m2": 3.24, "shortest_distance_across_A": 2.28, "interface_dipole_eV": -1.41}, "standard_errors": {}, "definitions": {"electron_barrier_eV": "The substrate's conduction edge less the Fermi level.", "hole_barrier_eV": "The Fermi level less the substrate's valence edge.", "work_of_separation_J_per_m2": "The energy to part the interface into two relaxed slabs, with the film still strained.", "shortest_distance_across_A": "The shortest distance between an atom of the substrate and one of the film.", "interface_dipole_eV": "How far joining raises the film's levels against the substrate's, from where a common vacuum level puts them."}, "search": ["the learned potential PET-MAD, with D3's dispersion, relaxed 32 placings of 2 pairs of endings, and has a work of separation of 3.51 J/m² for this one", "Pd₃P₂S₈ ends, before relaxing and in one cell of its face, in S, P at 1.9 Å, S₃ at 3.0 Å", "V₃Sn ends, before relaxing and in one cell of its face, in V₃, Sn at 0.7 Å, V₃ at 1.4 Å, Sn at 2.1 Å"], "other_endings": [], "bonding": "shortest distance across 2.28 Å (V–S, the film's atom first); contacts within 1.17 times their covalent radii and 0.7 Å of both atoms' shortest: V–S 27.0 per nm² at 2.28–2.86 Å, V–P 9.8 per nm² at 2.29–2.47 Å, Sn–P 2.5 per nm² at 2.56 Å", "structure": {"cell_A": [[6.863, 0.0, 0.0], [-3.432, 5.944, 0.0], [0.0, 0.0, 48.0]], "symbols": "S P S S S Pd Pd Pd S S S P S S P S S S Pd Pd Pd S S S P S S P S S S Pd Pd Pd S S S P S Sn V V V Sn V V V Sn V V V Sn V V V Sn V V V Sn V V V Sn V V V Sn V V V Sn V V V", "substrate_atoms": 39, "positions_from_the_learned_potential_A": [[3.43, 1.98, 6.71], [3.43, 1.99, 8.61], [3.43, 3.82, 9.68], [1.84, 1.07, 9.68], [5.02, 1.07, 9.68], [-1.71, 2.98, 11.04], [1.71, 2.98, 11.03], [3.43, 0.0, 11.03], [0.0, 2.13, 12.39], [1.58, 4.88, 12.39], [-1.59, 4.88, 12.39], [-0.0, 3.96, 13.45], [3.43, 1.98, 13.97], [-0.0, 3.96, 15.35], [3.43, 1.98, 15.88], [3.43, 3.81, 16.93], [1.85, 1.07, 16.93], [5.02, 1.07, 16.93], [5.15, 2.97, 18.29], [1.72, 2.97, 18.29], [3.43, 0.0, 18.29], [-0.0, 2.13, 19.66], [1.59, 4.88, 19.66], [-1.59, 4.88, 19.66], [-0.0, 3.96, 20.71], [3.43, 1.98, 21.23], [-0.0, 3.96, 22.62], [3.43, 1.98, 23.14], [3.35, 3.85, 24.09], [1.83, 1.15, 24.24], [5.02, 1.08, 24.25], [5.03, 3.05, 25.5], [1.74, 3.06, 25.67], [3.4, 0.09, 25.63], [-0.1, 2.35, 26.99], [1.59, 4.92, 27.2], [-2.05, 5.24, 26.38], [-2.06, 4.17, 28.18], [2.02, 1.06, 28.75], [1.96, 0.63, 41.29], [-0.65, 1.24, 40.26], [-0.67, 3.99, 40.27], [3.81, 2.59, 40.27], [1.98, 4.59, 39.85], [1.04, 2.07, 39.05], [-2.23, 5.05, 39.05], [3.68, 0.73, 39.06], [-1.46, 2.62, 38.09], [2.77, 3.15, 37.59], [6.26, 0.07, 37.59], [0.32, 4.62, 37.6], [1.98, 0.63, 36.87], [-2.33, 4.12, 36.07], [4.54, 1.11, 36.07], [0.28, 2.62, 36.07], [1.97, 4.6, 35.42], [-0.61, 5.12, 34.68], [2.82, 2.09, 34.69], [0.29, 0.63, 34.69], [-1.46, 2.64, 33.96], [4.57, 0.11, 33.24], [1.15, 3.15, 33.2], [3.64, 4.59, 33.22], [2.0, 0.6, 32.56], [-0.54, 1.12, 31.98], [-0.61, 4.04, 31.72], [3.65, 2.61, 31.8], [2.04, 4.69, 30.99], [1.14, 2.22, 30.53], [-2.24, 5.21, 30.28], [3.51, 0.44, 30.35], [5.38, 2.18, 29.75], [2.83, 3.21, 28.87], [-0.11, 0.2, 28.29], [0.2, 4.19, 28.97]], "relaxed_positions_A": [[3.43, 1.98, 6.71], [3.43, 1.99, 8.61], [3.43, 3.82, 9.68], [1.84, 1.07, 9.68], [5.02, 1.07, 9.68], [-1.71, 2.98, 11.04], [1.71, 2.98, 11.03], [3.43, 0.0, 11.03], [0.0, 2.13, 12.39], [1.58, 4.88, 12.39], [-1.59, 4.88, 12.39], [0.0, 3.96, 13.45], [3.43, 1.98, 13.97], [0.0, 3.96, 15.35], [3.43, 1.98, 15.88], [3.43, 3.81, 16.93], [1.85, 1.07, 16.93], [5.02, 1.07, 16.93], [5.15, 2.97, 18.29], [1.72, 2.97, 18.29], [3.43, 0.0, 18.29], [0.0, 2.13, 19.66], [1.59, 4.88, 19.66], [-1.59, 4.88, 19.66], [0.0, 3.96, 20.71], [3.43, 1.98, 21.23], [0.0, 3.96, 22.62], [3.43, 1.98, 23.14], [3.35, 3.85, 24.11], [1.82, 1.17, 24.23], [5.03, 1.08, 24.21], [5.04, 3.05, 25.48], [1.74, 3.05, 25.68], [3.42, 0.08, 25.63], [-0.11, 2.35, 26.97], [1.59, 4.95, 27.15], [-2.01, 5.19, 26.4], [-2.07, 4.15, 28.22], [2.02, 1.02, 28.72], [1.97, 0.64, 41.32], [-0.64, 1.25, 40.3], [-0.66, 4.0, 40.3], [3.82, 2.59, 40.3], [1.98, 4.6, 39.89], [1.04, 2.07, 39.09], [-2.22, 5.05, 39.09], [3.69, 0.74, 39.09], [-1.45, 2.62, 38.13], [2.78, 3.16, 37.63], [6.27, 0.08, 37.63], [0.33, 4.63, 37.63], [1.99, 0.64, 36.91], [-2.32, 4.12, 36.1], [4.55, 1.11, 36.1], [0.29, 2.62, 36.11], [1.98, 4.6, 35.45], [-0.61, 5.13, 34.72], [2.83, 2.1, 34.72], [0.3, 0.64, 34.72], [-1.45, 2.64, 33.99], [4.57, 0.12, 33.24], [1.16, 3.15, 33.23], [3.66, 4.6, 33.25], [2.01, 0.61, 32.58], [-0.55, 1.12, 31.99], [-0.59, 4.04, 31.77], [3.68, 2.63, 31.83], [2.05, 4.68, 31.02], [1.15, 2.21, 30.48], [-2.21, 5.24, 30.28], [3.53, 0.46, 30.35], [5.4, 2.21, 29.77], [2.87, 3.12, 28.93], [-0.14, 0.18, 28.31], [0.25, 4.21, 28.93]], "largest_force_eV_per_A": 0.045}, "notes_on_the_results": {"warnings": ["The joined cell has rearranged, moving an atom of S in Pd₃P₂S₈ by 3.5 Å, and another search could end elsewhere.", "The crystals have begun to react or mix, and the values include that. These atoms have lost at least half of their shortest bonds to their own crystal, and are bonded to the other: 1 P of Pd₃P₂S₈ (from S to V) and 1 S of Pd₃P₂S₈ (from P to V)."]}, "run_times": ["structure search with the learned potential PET-MAD and D3 (75 atoms): 190 s on 16 vCPUs (AMD EPYC).", "r²SCAN+rVV10 potentials and edges of a bulk crystal in our DFT code (13 atoms): 12 s on 16 vCPUs (Intel Xeon).", "HSE06 band edges of a bulk crystal in our DFT code (13 atoms): 12 s on 16 vCPUs (AMD EPYC).", "r²SCAN+rVV10 relaxation of a slab in our DFT code, 3 runs (36 to 75 atoms): 49 to 866 s each on 16 vCPUs (AMD EPYC, Intel Xeon).", "r²SCAN+rVV10 single point of a slab in our DFT code, 3 runs (36 to 75 atoms): 59 to 480 s each on 16 vCPUs (Intel Xeon)."]}